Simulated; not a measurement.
{"series": "The 180° wall on (010), with the tetragonal pattern reversed and the polar layers in register, which is locally Pbca, moving so that the threefold oxygens pass through the cations' plane, into the next tetrahedron along c, in HfO₂, on its own relaxed lattice, with a defect at (0, 0, 0) and (−0.25, −0.25, −0.25) of the non-polar parent's cell, in a supercell of 168 sites", "what_changes": "the defect", "about": "These values are gathered from the members' own records, and the series may have further members that aren't given here. A pair of members is compared in the methods that have both. The methods disagree on it if two put it in opposite orders, each by more than any stated margin, and it's otherwise too close to tell if one is within that margin. Signs are counted likewise. A percentage is null where the mean size is within the margin. Agreement between methods doesn't show that they're right.", "quantities": [{"quantity": "the defect's binding energy to the wall, in eV", "methods_and_checks": ["Plane-wave PAW DFT at 0 K in the DFT code. The structures are r²SCAN+rVV10's, and the other methods are single points on those, scaled to their own lattices. No measured binding energy was found. In cells of 1.5 to 2.25 times the area, those of 54 cases in wurtzites changed on average by 7% of their mean size (one more took another form), three in PbTiO₃ by 27% and nine in HfO₂ by 23%."], "members": [{"member": "Al in place of Hf paired with a vacancy of O, with a charge of +1", "note": "Deep in A the defect shifted 1 of the rows beside it by over a third of a reversal. In 3 of the 6 relaxed structures, which are marked below, a host atom lies over 1 Å from its place in the clean cell, so the defect has changed its form there. Any value that rests on them includes that change, which in so narrow a cell can take in a whole layer of oxygen. Such a layer can be half reversed, so the wall's stated distances are then only nominal, a lower form at one place may have been refused as another's, and one step's barrier isn't like for like with other defects'. Beside the wall the search also found a form that is 0.55 eV under the lowest place in r²SCAN+rVV10. It isn't counted, since an atom had hopped or too much of the host had moved.", "r²SCAN+rVV10": -0.068, "r²SCAN": -0.069, "PBEsol": -0.061, "LDA": -0.06, "HSE06": -0.069}, {"member": "La in place of Hf paired with a vacancy of O, with a charge of +1", "note": "In 1 of the 6 relaxed structures, which are marked below, a host atom lies over 1 Å from its place in the clean cell, so the defect has changed its form there. Any value that rests on them includes that change, which in so narrow a cell can take in a whole layer of oxygen. Such a layer can be half reversed, so the wall's stated distances are then only nominal, a lower form at one place may have been refused as another's, and one step's barrier isn't like for like with other defects'.", "r²SCAN+rVV10": -0.02, "r²SCAN": -0.021, "PBEsol": -0.019, "LDA": -0.019, "HSE06": -0.021}, {"member": "Y in place of Hf paired with a vacancy of O, with a charge of +1", "r²SCAN+rVV10": -0.013, "r²SCAN": -0.012, "PBEsol": -0.012, "LDA": -0.013, "HSE06": -0.012}], "agreement": {"margin": 0.02, "all methods": {"on_each_member's_sign": {"agree": 1, "disagree": 0, "too_close_to_tell": 2}, "on_each_pair's_order": {"agree": 2, "disagree": 0, "too_close_to_tell": 1}}, "r²SCAN against r²SCAN+rVV10": {"on_each_member's_sign": {"agree": 1, "disagree": 0, "too_close_to_tell": 2}, "on_each_pair's_order": {"agree": 2, "disagree": 0, "too_close_to_tell": 1}, "mean_difference": -0.000333, "mean_absolute_difference_as_percent_of_the_mean_size": 3.0, "mean_absolute_difference_in_changes_between_members_as_percent_of_their_mean_size": 3.6}, "PBEsol against r²SCAN+rVV10": {"on_each_member's_sign": {"agree": 1, "disagree": 0, "too_close_to_tell": 2}, "on_each_pair's_order": {"agree": 2, "disagree": 0, "too_close_to_tell": 1}, "mean_difference": 0.003, "mean_absolute_difference_as_percent_of_the_mean_size": 8.9, "mean_absolute_difference_in_changes_between_members_as_percent_of_their_mean_size": 10.9}, "LDA against r²SCAN+rVV10": {"on_each_member's_sign": {"agree": 1, "disagree": 0, "too_close_to_tell": 2}, "on_each_pair's_order": {"agree": 2, "disagree": 0, "too_close_to_tell": 1}, "mean_difference": 0.003, "mean_absolute_difference_as_percent_of_the_mean_size": 8.9, "mean_absolute_difference_in_changes_between_members_as_percent_of_their_mean_size": 14.5}, "HSE06 against r²SCAN+rVV10": {"on_each_member's_sign": {"agree": 1, "disagree": 0, "too_close_to_tell": 2}, "on_each_pair's_order": {"agree": 2, "disagree": 0, "too_close_to_tell": 1}, "mean_difference": -0.000333, "mean_absolute_difference_as_percent_of_the_mean_size": 3.0, "mean_absolute_difference_in_changes_between_members_as_percent_of_their_mean_size": 3.6}}}, {"quantity": "the barrier of the step through the defect, as the mean of its two directions, less the clean wall's, in eV", "methods_and_checks": ["Plane-wave PAW DFT at 0 K in the DFT code. The structures are r²SCAN+rVV10's, and the other methods are single points on those, scaled to their own lattices. These barriers are for a periodic cell, and none has been checked against a measurement. In AlN eight defects' effects on one changed by 100% of their mean size, on average, in a cell of twice the area."], "members": [{"member": "Al in place of Hf paired with a vacancy of O, with a charge of +1", "note": "Deep in A the defect shifted 1 of the rows beside it by over a third of a reversal. In 3 of the 6 relaxed structures, which are marked below, a host atom lies over 1 Å from its place in the clean cell, so the defect has changed its form there. Any value that rests on them includes that change, which in so narrow a cell can take in a whole layer of oxygen. Such a layer can be half reversed, so the wall's stated distances are then only nominal, a lower form at one place may have been refused as another's, and one step's barrier isn't like for like with other defects'. Beside the wall the search also found a form that is 0.55 eV under the lowest place in r²SCAN+rVV10. It isn't counted, since an atom had hopped or too much of the host had moved. Switching carries one part of the defect along, and a wall that leaves it behind wasn't calculated.", "r²SCAN+rVV10": 0.032, "r²SCAN": 0.006, "PBEsol": -0.011, "LDA": 0.006, "HSE06": -0.014}, {"member": "La in place of Hf paired with a vacancy of O, with a charge of +1", "note": "In 1 of the 6 relaxed structures, which are marked below, a host atom lies over 1 Å from its place in the clean cell, so the defect has changed its form there. Any value that rests on them includes that change, which in so narrow a cell can take in a whole layer of oxygen. Such a layer can be half reversed, so the wall's stated distances are then only nominal, a lower form at one place may have been refused as another's, and one step's barrier isn't like for like with other defects'. Switching carries one part of the defect along, and a wall that leaves it behind wasn't calculated.", "r²SCAN+rVV10": 0.46, "r²SCAN": 0.457, "PBEsol": 0.388, "LDA": 0.365, "HSE06": 0.441}], "agreement": {"margin": 0.02, "all methods": {"on_each_member's_sign": {"agree": 1, "disagree": 0, "too_close_to_tell": 1}, "on_each_pair's_order": {"agree": 1, "disagree": 0}}, "r²SCAN against r²SCAN+rVV10": {"on_each_member's_sign": {"agree": 1, "disagree": 0, "too_close_to_tell": 1}, "on_each_pair's_order": {"agree": 1, "disagree": 0}, "mean_difference": -0.0145, "mean_absolute_difference_as_percent_of_the_mean_size": 5.9, "mean_absolute_difference_in_changes_between_members_as_percent_of_their_mean_size": 5.4}, "PBEsol against r²SCAN+rVV10": {"on_each_member's_sign": {"agree": 1, "disagree": 0, "too_close_to_tell": 1}, "on_each_pair's_order": {"agree": 1, "disagree": 0}, "mean_difference": -0.0575, "mean_absolute_difference_as_percent_of_the_mean_size": 23.4, "mean_absolute_difference_in_changes_between_members_as_percent_of_their_mean_size": 6.8}, "LDA against r²SCAN+rVV10": {"on_each_member's_sign": {"agree": 1, "disagree": 0, "too_close_to_tell": 1}, "on_each_pair's_order": {"agree": 1, "disagree": 0}, "mean_difference": -0.0605, "mean_absolute_difference_as_percent_of_the_mean_size": 24.6, "mean_absolute_difference_in_changes_between_members_as_percent_of_their_mean_size": 16.1}, "HSE06 against r²SCAN+rVV10": {"on_each_member's_sign": {"agree": 1, "disagree": 0, "too_close_to_tell": 1}, "on_each_pair's_order": {"agree": 1, "disagree": 0}, "mean_difference": -0.0325, "mean_absolute_difference_as_percent_of_the_mean_size": 13.2, "mean_absolute_difference_in_changes_between_members_as_percent_of_their_mean_size": 6.3}}}, {"quantity": "the highest climb to pass the defect, in the harder direction, less the clean wall's barrier, in eV", "methods_and_checks": ["Plane-wave PAW DFT at 0 K in the DFT code. The structures are r²SCAN+rVV10's, and the other methods are single points on those, scaled to their own lattices. These barriers are for a periodic cell, and none has been checked against a measurement. In AlN eight defects' effects on one changed by 100% of their mean size, on average, in a cell of twice the area."], "members": [{"member": "Al in place of Hf paired with a vacancy of O, with a charge of +1", "note": "Deep in A the defect shifted 1 of the rows beside it by over a third of a reversal. In 3 of the 6 relaxed structures, which are marked below, a host atom lies over 1 Å from its place in the clean cell, so the defect has changed its form there. Any value that rests on them includes that change, which in so narrow a cell can take in a whole layer of oxygen. Such a layer can be half reversed, so the wall's stated distances are then only nominal, a lower form at one place may have been refused as another's, and one step's barrier isn't like for like with other defects'. Beside the wall the search also found a form that is 0.55 eV under the lowest place in r²SCAN+rVV10. It isn't counted, since an atom had hopped or too much of the host had moved. Switching carries one part of the defect along, and a wall that leaves it behind wasn't calculated.", "r²SCAN+rVV10": 0.535, "r²SCAN": 0.494, "PBEsol": 0.406, "LDA": 0.418, "HSE06": 0.436}, {"member": "La in place of Hf paired with a vacancy of O, with a charge of +1", "note": "In 1 of the 6 relaxed structures, which are marked below, a host atom lies over 1 Å from its place in the clean cell, so the defect has changed its form there. Any value that rests on them includes that change, which in so narrow a cell can take in a whole layer of oxygen. Such a layer can be half reversed, so the wall's stated distances are then only nominal, a lower form at one place may have been refused as another's, and one step's barrier isn't like for like with other defects'. Switching carries one part of the defect along, and a wall that leaves it behind wasn't calculated.", "r²SCAN+rVV10": 1.281, "r²SCAN": 1.244, "PBEsol": 1.148, "LDA": 1.236, "HSE06": 1.273}, {"member": "Y in place of Hf paired with a vacancy of O, with a charge of +1", "note": "Band 2 has a well on its way. Between its images the highest climbs, upwards and downwards, are 1.17 and 1.34 eV in r²SCAN+rVV10, while the other values count only its top and its ends. Switching carries one part of the defect along, and a wall that leaves it behind wasn't calculated.", "r²SCAN+rVV10": 0.782, "r²SCAN": 0.751, "PBEsol": 0.667, "LDA": 0.721, "HSE06": 0.779}], "agreement": {"margin": 0.02, "all methods": {"on_each_member's_sign": {"agree": 3, "disagree": 0}, "on_each_pair's_order": {"agree": 3, "disagree": 0}}, "r²SCAN against r²SCAN+rVV10": {"on_each_member's_sign": {"agree": 3, "disagree": 0}, "on_each_pair's_order": {"agree": 3, "disagree": 0}, "mean_difference": -0.0363, "mean_absolute_difference_as_percent_of_the_mean_size": 4.2, "mean_absolute_difference_in_changes_between_members_as_percent_of_their_mean_size": 1.3}, "PBEsol against r²SCAN+rVV10": {"on_each_member's_sign": {"agree": 3, "disagree": 0}, "on_each_pair's_order": {"agree": 3, "disagree": 0}, "mean_difference": -0.126, "mean_absolute_difference_as_percent_of_the_mean_size": 14.5, "mean_absolute_difference_in_changes_between_members_as_percent_of_their_mean_size": 2.4}, "LDA against r²SCAN+rVV10": {"on_each_member's_sign": {"agree": 3, "disagree": 0}, "on_each_pair's_order": {"agree": 3, "disagree": 0}, "mean_difference": -0.0743, "mean_absolute_difference_as_percent_of_the_mean_size": 8.6, "mean_absolute_difference_in_changes_between_members_as_percent_of_their_mean_size": 9.7}, "HSE06 against r²SCAN+rVV10": {"on_each_member's_sign": {"agree": 3, "disagree": 0}, "on_each_pair's_order": {"agree": 3, "disagree": 0}, "mean_difference": -0.0367, "mean_absolute_difference_as_percent_of_the_mean_size": 4.2, "mean_absolute_difference_in_changes_between_members_as_percent_of_their_mean_size": 12.9}}}]}